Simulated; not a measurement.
{"property": "local vibrational modes of a defect", "host": "polar orthorhombic HfO₂", "formula": "HfO2", "defect": "Al on a site of Hf paired with Si on a site of Hf", "symbol": "Al_Hf–Si_Hf", "charge": "-1", "space_group_of_the_host": "Pca2_1", "series": ["Local modes of Si on a site of Hf paired with another defect, in polar orthorhombic HfO₂", "Local modes of Al_Hf–Si_Hf in polar orthorhombic HfO₂, by charge", "Local modes of Al_Hf–Si_Hf(-1) across hosts"], "method": "Every value is calculated by DFT, and not measured, in the plane-wave PAW program VASP 6.6.1, and is in the meta-GGA r²SCAN unless it's under another method's name. The cell has 96 sites, on the lattice of r²SCAN in our DFT code, with one mean-value k-point, a cutoff of 500 eV and the PAW files Al, Hf_sv_GW, O_GW_new and Si. Its charge has a uniform background, and its forces no correction for that. Each run began with a rough one in PBEsol, from neutral atoms, whose mismatch in charge can set off a BRMIX warning there. The form and spin that it starts from were the lowest at this charge in HSE06, in a search of many sites, shapes and spins in our DFT code, on an earlier build, in which this charge is stable for some Fermi levels. That leaves out states whose carrier spreads into the host's bands. Such a search misses a lower form in about 4% of cases. r²SCAN relaxed that start, and moved the light atom (Si#1) by ±0.02 Å along three axes. The other force constants began as the perfect supercell's in r²SCAN, with guessed springs for new bonds. Those that a local mode needs were then calculated, by further moves along it, until at least 95% of it lay along calculated moves. That analysis is by our own code. To compare methods, the screened hybrid HSE06 and the GGAs PBEsol and RPBE were each set to relax the defect in that cell, and to move it there along the highest of those modes, up to three (only the highest of a degenerate set), allowing for a small change in their shape. All keep that one lattice. Each method's own would change its values. There is no dispersion term, spin–orbit coupling, temperature or zero-point expansion of the lattice.", "lab_check": "For modes of heavier atoms, r²SCAN passed a check against 45 measured lines in semiconductors, with none in an oxide. It found no mode for one. Its harmonic values of the rest were 2.0% off on average and 9% at worst, and its changes between defects in one host were 8% off, with the right sign in 269 of the 270 that were over 3%. HSE06 was about 2% off, and PBEsol and RPBE 3 to 4% too low. Over both H and heavier atoms, 45 isotope shifts were 4.6% off. Most of the measured lines were read in abstracts, reviews and tables, and no mode in a gap of the host's bands was among them.", "known_error": "In 95 defects in oxides, nitrides and other crystals with wide gaps, a cell of about twice this size changed local modes by 0.5% on average and 2.6% at most, but for one that relaxed otherwise. A 2×2×2 k-mesh changed those of about 120 defects by 0.2% on average and 3% at most. Harder PAW files at 950 eV changed 115 defects' modes by 0.5% on average and 7% at most. Moving every atom changed three defects' by at most 0.2%. A mode near a band's edge can count as local in one cell and not in another, and one can be missed if it's weakly localised, above all in a gap, or if it lies mostly on a displaced neighbour. Under 1,000 cm⁻¹ HSE06's values, which come from its forces, are now and then rough. ", "definitions": "A local mode here lies outside the perfect crystal's phonon bands (over 1% above their top, or in a gap and 2.5% clear of them), and has at least 30% of its kinetic energy on the light atoms and their neighbours. The defect's other atoms may have modes of their own, which are given apart, and only where they were calculated and lie over 2% above the bands. The point group is that of the atoms within about 3 Å of the defect, to 0.05 Å. Modes that it makes degenerate are given as one, at their mean, since the cell's shape and its k-points can split them, and can lower the point group too. Wavenumbers are harmonic unless they're called anharmonic, and are for each element's commonest isotope. Whether a mode shows in infrared absorption or Raman scattering isn't calculated. A light atom's force constants and own wavenumbers are with every other atom held, along its three principal axes, and aren't lines of a spectrum. Its quartiles are those of the wavenumbers among which its kinetic energy along that axis is shared once all atoms move. Inside the host's bands these are rough, since they rest mostly on the perfect crystal's force constants, and are no sharp lines. A small v is a vacancy.", "structure_in_r²SCAN": {"shape": "One Si lies 0.86 Å from a 7-fold site of Hf, with 4 O at 1.64 to 1.68 Å. One Al lies 0.33 Å from a 7-fold site of Hf, with 6 O at 1.89 to 1.99 Å. Those two atoms are 3.16 Å apart.", "point_group": "C1", "atoms_Å": {"Si#1": "0.000 0.000 0.000", "O#2": "-1.240 -0.919 -0.544", "O#3": "1.375 -0.732 -0.560", "O#4": "0.093 -0.238 1.650", "O#5": "0.235 1.400 -0.906", "Al#6": "2.428 -1.989 0.374"}, "largest_force_left_eV/Å": 0.006}, "electrons_in_r²SCAN": {"net_spin_μB": 0, "least_gap_within_one_spin_at_the_k_point_eV": 4.96, "energies_of_other_net_spins_above_it_unrelaxed_eV": {"2 μB": 5.0}}, "top_of_the_host's_phonon_bands_in_r²SCAN": "786 cm⁻¹, from the force constants of a perfect cell of 144 sites. Those lack the long-range field of the longest longitudinal optical waves, which may lie higher, or in a gap. Without that field a gap among the optical bands can also close, and a mode in it then isn't listed.", "local_modes": [{"r²SCAN_wavenumber_cm⁻¹": 912, "degeneracy": 1, "lies": "16% above the host's phonon bands", "motion": "It mainly stretches O#2–Si#1.", "shares_of_its_kinetic_energy": {"O#2": 0.43, "Si#1": 0.35, "O#3": 0.13}, "moves_for_a_longest_of_1": {"Si#1": "0.63 0.26 0.01", "O#2": "-0.78 -0.55 -0.31", "O#3": "-0.45 0.27 0.10", "O#4": "-0.03 -0.03 0.05", "O#5": "-0.02 -0.18 0.08"}, "changes_of_bonds_with_those_moves": {"Si#1–O#2": 1.63, "Si#1–O#3": -0.94, "Si#1–O#5": -0.49}, "isotopes_in_r²SCAN": [{"change": "³⁰Si in place of ²⁸Si at Si#1", "wavenumber_cm⁻¹": 901, "shift_cm⁻¹": -10.7}, {"change": "¹⁸O in place of ¹⁶O at O#2", "wavenumber_cm⁻¹": 900, "shift_cm⁻¹": -12.0}], "by_method_cm⁻¹": {"r²SCAN": 912, "HSE06": 923, "PBEsol": 883, "RPBE": 887}, "methods'_range_as_%_of_their_mean": 4.4}, {"r²SCAN_wavenumber_cm⁻¹": 888, "degeneracy": 1, "lies": "13% above the host's phonon bands", "motion": "It mainly stretches O#3–Si#1.", "shares_of_its_kinetic_energy": {"O#3": 0.56, "O#2": 0.19, "Si#1": 0.16, "O#5": 0.03}, "moves_for_a_longest_of_1": {"Si#1": "-0.13 0.26 0.27", "O#2": "-0.44 -0.33 -0.19", "O#3": "0.84 -0.52 -0.17", "O#5": "-0.02 0.19 -0.12", "Al#6": "-0.04 0.04 0.00"}, "changes_of_bonds_with_those_moves": {"Si#1–O#2": 0.72, "Si#1–O#3": 1.3, "Si#1–O#4": -0.23, "Si#1–O#5": 0.17}, "isotopes_in_r²SCAN": [{"change": "³⁰Si in place of ²⁸Si at Si#1", "wavenumber_cm⁻¹": 884, "shift_cm⁻¹": -4.5}, {"change": "¹⁸O in place of ¹⁶O at O#3", "wavenumber_cm⁻¹": 858, "shift_cm⁻¹": -30.0}], "by_method_cm⁻¹": {"r²SCAN": 888, "HSE06": 899, "PBEsol": 860, "RPBE": 863}, "methods'_range_as_%_of_their_mean": 4.5}, {"r²SCAN_wavenumber_cm⁻¹": 833, "degeneracy": 1, "lies": "6% above the host's phonon bands, but so near them that the longest longitudinal optical waves, which the cell lacks, may reach it", "shares_of_its_kinetic_energy": {"Si#1": 0.39, "O#4": 0.32, "O#5": 0.1, "O#3": 0.03}, "moves_for_a_longest_of_1": {"Si#1": "-0.12 0.37 -0.73", "O#2": "0.04 0.00 0.07", "O#3": "0.26 -0.18 0.00", "O#4": "0.03 -0.18 0.98", "O#5": "0.00 -0.45 0.32"}, "changes_of_bonds_with_those_moves": {"Si#1–O#2": -0.18, "Si#1–O#3": 0.31, "Si#1–O#4": 1.78, "Si#1–O#5": -1.24}, "isotopes_in_r²SCAN": [{"change": "³⁰Si in place of ²⁸Si at Si#1", "wavenumber_cm⁻¹": 822, "shift_cm⁻¹": -10.5}, {"change": "¹⁸O in place of ¹⁶O at O#4", "wavenumber_cm⁻¹": 820, "shift_cm⁻¹": -12.3}], "by_method_cm⁻¹": {"r²SCAN": 833, "HSE06": 848, "PBEsol": 806, "RPBE": 806}, "methods'_range_as_%_of_their_mean": 5.2}], "light_atoms_in_r²SCAN": [{"atom": "Si#1", "neighbours_Å": {"O#2": 1.637, "O#3": 1.655, "O#4": 1.67, "O#5": 1.684}, "principal_axes": [{"axis": "-0.75 -0.50 0.43", "force_constant_eV/Å²": 43.7, "own_wavenumber_cm⁻¹": 652, "quartiles_cm⁻¹": [360, 600, 910]}, {"axis": "0.49 0.02 0.87", "force_constant_eV/Å²": 39.9, "own_wavenumber_cm⁻¹": 623, "quartiles_cm⁻¹": [340, 560, 830]}, {"axis": "-0.44 0.87 0.23", "force_constant_eV/Å²": 30.7, "own_wavenumber_cm⁻¹": 546, "quartiles_cm⁻¹": [210, 430, 750]}]}], "bonds_by_method_Å": {"mean from Si#1 to O#2, O#3, O#4 and O#5": {"r²SCAN": 1.661, "HSE06": 1.656, "PBEsol": 1.674, "RPBE": 1.676}}, "host_crystal": {"primitive_cell_Å": ["0.0000 5.0301 0.0000", "0.0000 0.0000 5.0588", "5.2461 0.0000 0.0000"], "supercell_matrices": {"96 sites": [[0, 0, 2], [1, 2, 0], [-2, 0, 1]]}}, "run_times": ["r²SCAN relaxation, force constants and local modes, in VASP, in the small cell (96 atoms): 5,225 s on 16 vCPUs (Intel Xeon).", "HSE06 relaxation and displacements, in VASP, in the small cell (96 atoms): 7,236 s on 32 vCPUs (Intel Xeon).", "PBEsol relaxation and displacements, in VASP, in the small cell (96 atoms): 2,120 s on 16 vCPUs (AMD EPYC).", "RPBE relaxation and displacements, in VASP, in the small cell (96 atoms): 1,542 s on 16 vCPUs (Intel Xeon).", "r²SCAN single point at another spin, in VASP, in the small cell (96 atoms): 287 s on 32 vCPUs (Intel Xeon)."]}